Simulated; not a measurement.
{"formula": "Ta6W", "space_group": "C2/m", "property": "orbital make-up of the electronic states", "method": {"name": "r²SCAN, with Löwdin's projections of the states", "program": "our DFT code", "known_error": "In our tests on 61 crystals, our DFT code and VASP agreed within 0.05 eV on a centre and 1 point on a share nine times in ten, but another choice of orbitals often changes a share by 10 to 60% of itself, and typically moves a centre by 0.1 eV, or by 0.3 for an early metal's d and 0.7 for a metal's p."}, "notes": ["Our DFT code projects the states on free atoms' orbitals, made orthogonal by Löwdin's method, and our own script averages over energy, so counts and shares are approximate.", "A shell's centre is the mean energy of the middle 80% of its filled states, over all its element's atoms, and its marks are the means around their 10% and 90% points. Its count includes its share of the bonds, so a formally empty shell has one too.", "Energies are from the Fermi level, and states are counted down to −17 eV. A shell may have gaps between its marks, so its centre is a mean and needn't be a level. Weight in a distant band can pull a mark far out, and the centre too.", "Densities of states are of both spins, and are converged to about 5%, except beside narrow peaks and in dips. Those at the Fermi level are averaged over about 0.1 eV, so beside a steep edge they take in its tail.", "The rest of the states lies in shells that aren't named, such as most elements' outer s, or in no orbital, as between the atoms. Most metals' empty p shells aren't projected on, so their neighbours' counts and shares take in part of that weight.", "These states are calculated without spin–orbit coupling, which would split Ta 5d and W 5d."], "caution": "The crystal's structure or ground state is in some doubt; see the notes after the results.", "values": {"filled_shells": {"Ta 5d": {"electrons_per_atom": 4.0, "centre_eV": -1.82, "lower_mark_eV": -3.9, "upper_mark_eV": -0.3}, "W 5d": {"electrons_per_atom": 5.0, "centre_eV": -2.01, "lower_mark_eV": -4.0, "upper_mark_eV": -0.5}}, "states_at_the_fermi_level_per_eV_per_atom": 1.04, "mean_states_per_eV_per_atom_in_ranges_from_the_fermi_level": {"−1.5 to 0 eV": 1.37, "−0.3 to 0 eV": 1.26, "0 to 0.3 eV": 0.94, "0 to 1.5 eV": 0.53}, "shares_at_the_fermi_level_percent": {"Ta 5d": 76, "W 5d": 9, "the rest": 15}, "states_at_the_fermi_level_per_eV_per_atom_of_its_element": {"Ta 5d": 0.92, "W 5d": 0.64}}, "structure": {"cell": {"a": 10.393, "b": 3.265, "c": 7.381, "beta": 98.26}, "sites": [["Ta", "4i", 0.1432, 0, 0.4326], ["Ta", "4i", 0.2932, 0, 0.8603], ["Ta", "4i", 0.4287, 0, 0.278], ["W", "2a", 0, 0, 0]], "relaxed_in": "r²SCAN", "starting_structure": "a guess, made by putting other elements into another crystal's structure, and relaxing or resizing it with learned potentials"}, "ground_state": {"method": "r²SCAN", "program": "our DFT code", "energy_above_hull_meV_per_atom": 7, "magnetic_order": "none"}, "notes_on_the_results": {"notes": ["Within 1.5 eV of the Fermi level the density of states, per eV and atom and averaged over about 0.1 eV, is highest (1.59) at the lower end of that range. Within 1.5 eV of the Fermi level it is lowest (0.26) at the upper end of that range.", "The remaining notes are on the crystal's structure and ground state.", "Learned potentials relaxed some other structures of this formula and put them higher, and DFT didn't calculate them, so one may still be lower."]}, "run_times": {"this_property": ["Our DFT code, r²SCAN single point with density of states (7 atoms, 605 k-points, 3,969-point k-mesh for the density of states): 35 s on 16 vCPUs (AMD EPYC)."]}}